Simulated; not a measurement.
{"material": "Im-3m Nb(110) on R-3m RbNdS₂(10-14)", "family": "metals on semiconductors and insulators", "design": {"substrate": "RbNdS2", "film": "Nb", "fit": 1}, "method": "One abrupt interface between two stoichiometric slabs in vacuum, at 0 K, with the film strained to the substrate. Indices are on the axes of each space group's standard setting. Each crystal was relaxed beforehand in r²SCAN+rVV10 in VASP. The learned potential PET-MAD ranked its faces and endings, and with D3 chose the arrangement, and but for magnetic metals and some other magnets set the film's thinning and inner displacements and each slab's far face, which DFT holds as they are. r²SCAN+rVV10 in our DFT code (PAW, 480 eV, dipole correction) relaxed up to 6 Å on each side of the interface, and the same atoms of each slab alone, for up to three pairs of endings. The values are those of the pair with the highest work of separation less the cost of its two cuts, which is the potential's less what the bare slabs gain in DFT. Band edges are those of the unstrained bulk crystals in HSE06, plus any spin–orbit shift from r²SCAN in VASP, lined up by the atoms' potentials in each slab's middle, and followed to the interface along any field there.", "check_against_measurements": {"summary": "The barriers were compared with published measurements on 249 pairs, whatever face was measured and with a pair's two barriers related by its measured gap, and were 0.45 eV off for electrons and 0.53 for holes (root mean square), with the largest misses on wide gaps. Their differences between two substrates under one metal beat predicting none, though for electrons only narrowly without the gaps of over 5 eV, but those between two metals on one substrate didn't: they were 0.44 eV off against 0.38, though 70% of those measured at 0.2 eV or more had the right sign. The works were compared with those of 62 pairs, mostly from liquid drops on ceramics or glass and then raised by 28% (the median by which the solid metals' calculated surface energies exceed their liquids' measured surface tensions), and were 0.76 J/m² too high on average, most of all on nitrides, SiC and diamond, and their differences were worse than predicting none (1.04 against 0.54 J/m²). The dipole is unchecked. Where two metals' barriers were calculated to differ by 0.65 eV or more, the measured difference was typically a third of that, so a ranking of metals is the calculation's, and may not hold in real contacts. The 25 electron barriers that were calculated at 0.6 eV or less, with 1.5 eV or more for holes, were 0.5 eV too low on average. About a fifth of the library was added after this comparison: most of its magnets, ordered alloys and semimetals, every crystal of over 24 atoms, and those with Pr, Nd or a noble gas. Eleven electron barriers with those metals, seven of them Cr's, were then 0.77 eV off, or 0.43 without Cr on BN, which was 2.2 eV too low. Three more were stopped unfinished.", "properties": {"electron barrier": {"bar": "missed, with an error in a change of substrate of 0.63 eV, against a bar of 0.40 and 1.31 for predicting no change", "least_change_taken_as_resolved": "0.65 eV"}, "hole barrier": {"bar": "missed, with an error in a change of substrate of 0.80 eV, against a bar of 0.40 and 1.71 for predicting no change", "least_change_taken_as_resolved": "0.8 eV"}}, "failed": {"a barrier's change between two metals on one substrate": "an error of 0.44 eV, against a bar of 0.40 and 0.38 for predicting no change", "work of separation": "an error in a change of 1.04 J/m², against a bar of 0.45 and 0.54 for predicting no change"}}, "known_limit": "Against measurements of liquid metals on crystals with a gap, this method's works of separation did worse than predicting no change. They are those of ideal, clean faces, and can be many times the measured ones, above all on diamond, SiC and nitrides.", "warnings": ["The 4f electrons of Nd are held in the core, as for a trivalent atom, by pslibrary's PAW files with an added f projector that was set by agreement with VASP.", "In real RbNdS₂, 4f levels can lie inside this gap, which may then be narrower, and neither code has them.", "Nothing tests how far the two crystals would react in time, or whether this interface could be grown. Other faces, endings or oxygen contents can give very different values."], "caution": "Some of these results are doubtful; see the notes after them.", "substrate": {"formula": "RbNdS2", "space_group": "R-3m", "lattice_lengths_A": [4.196, 4.196, 22.913], "face": "(10-14)", "cells_in_the_ending": 1, "outer_planes_before_relaxing": "RbNdS, S at 0.4 Å", "on_the_relaxed_bare_face": "each element's outermost atom lies at a depth of 0.0 Å for Rb, 0.0 Å for S and 0.4 Å for Nd", "hse06_gap_eV": 3.08, "r2scan_rvv10_gap_without_spin_orbit_coupling_eV": 2.53, "spin_orbit_coupling_included": true, "bare_ionisation_energy_eV": 5.21, "bare_electron_affinity_eV": 2.14}, "film": {"formula": "Nb", "space_group": "Im-3m", "lattice_lengths_A": [3.294, 3.294, 3.294], "face": "(110)", "cells_in_the_ending": 1, "outer_planes_before_relaxing": "Nb, Nb at 2.3 Å", "note": "The lattice lengths are the unstrained crystal's, and the bare levels the strained film's.", "bare_work_function_eV": 4.7}, "fit": "15 cells of Nb(110) on 3 of RbNdS₂(10-14), with [001] along [3-2-1-1], in 113.8 Å² and 147 atoms; the film is strained by +1.4% and −2.5% in the plane and +1.2% along its normal", "values": {"electron_barrier_eV": 0.1, "hole_barrier_eV": 2.97, "work_of_separation_J_per_m2": 1.25, "shortest_distance_across_A": 2.56, "interface_dipole_eV": 2.46}, "standard_errors": {"electron_barrier_eV": 0.2, "hole_barrier_eV": 0.2, "interface_dipole_eV": 0.2}, "definitions": {"electron_barrier_eV": "The substrate's conduction edge less the Fermi level.", "hole_barrier_eV": "The Fermi level less the substrate's valence edge.", "work_of_separation_J_per_m2": "The energy to part the interface into two relaxed slabs, with the film still strained.", "shortest_distance_across_A": "The shortest distance between an atom of the substrate and one of the film.", "interface_dipole_eV": "How far joining raises the film's levels against the substrate's, from where a common vacuum level puts them.", "standard_errors": "Rough allowances for tied endings, a field in a slab, charge in r²SCAN's bands or a semimetal's gap on the k-mesh. They aren't statistical, and leave out the method's own error."}, "search": ["the learned potential PET-MAD, with D3's dispersion, relaxed 32 placings, and has a work of separation of 1.25 J/m² for this one", "RbNdS₂ ends, before relaxing and in one cell of its face, in RbNdS, S at 0.4 Å", "the potential has no spin, and was given La in place of Nd"], "other_endings": [], "bonding": "shortest distance across 2.56 Å (Nb–S, the film's atom first); contacts within 1.17 times their covalent radii and 0.7 Å of both atoms' shortest: Nb–S 12.3 per nm² at 2.56–2.76 Å, Nb–Nd 5.3 per nm² at 3.05–3.39 Å, Nb–Rb 1.8 per nm² at 3.33–3.34 Å", "structure": {"cell_A": [[4.196, 9.045, 0.0], [-8.392, 9.045, 0.0], [0.0, 0.0, 40.96]], "symbols": "S Rb Nd S S Rb Nd S S Rb Nd S S Rb Nd S S Rb Nd S S Rb Nd S S Rb Nd S S Rb Nd S S Rb Nd S S Rb Nd S S Rb Nd S S Rb Nd S S Rb Nd S S Rb Nd S S Rb Nd S S Rb Nd S S Rb Nd S S Rb Nd S Nb Nb Nb Nb Nb Nb Nb Nb Nb Nb Nb Nb Nb Nb Nb Nb Nb Nb Nb Nb Nb Nb Nb Nb Nb Nb Nb Nb Nb Nb Nb Nb Nb Nb Nb Nb Nb Nb Nb Nb Nb Nb Nb Nb Nb Nb Nb Nb Nb Nb Nb Nb Nb Nb Nb Nb Nb Nb Nb Nb Nb Nb Nb Nb Nb Nb Nb Nb Nb Nb Nb Nb Nb Nb Nb", "substrate_atoms": 72, "positions_from_the_learned_potential_A": [[-4.19, 10.76, 6.56], [-6.29, 8.16, 6.58], [-2.1, 12.59, 6.88], [-4.19, 5.56, 6.93], [-2.1, 12.76, 9.68], [0.0, 10.2, 9.83], [-4.2, 5.73, 9.81], [-6.29, 7.67, 10.0], [-4.2, 14.84, 12.75], [-2.1, 12.25, 12.95], [-6.29, 7.73, 12.95], [-0.0, 9.66, 13.16], [-6.29, 7.74, 15.82], [-4.2, 5.15, 16.02], [0.0, 9.67, 16.02], [-2.1, 11.61, 16.23], [-4.15, 9.76, 18.99], [-6.29, 7.17, 19.09], [-2.11, 11.73, 19.02], [-4.18, 4.58, 19.37], [-1.95, 11.72, 23.12], [-4.25, 9.19, 22.13], [-4.2, 4.75, 22.28], [-2.11, 15.71, 22.29], [0.0, 1.72, 6.56], [2.1, 8.16, 6.58], [-6.29, 12.59, 6.88], [-4.19, 14.61, 6.93], [-6.29, 12.76, 9.68], [-4.19, 10.2, 9.83], [-4.2, 14.78, 9.81], [2.1, 7.67, 10.0], [0.0, 5.79, 12.75], [-6.29, 12.25, 12.95], [2.1, 7.73, 12.95], [-4.2, 9.66, 13.16], [2.1, 7.74, 15.82], [-4.2, 14.2, 16.02], [-4.2, 9.67, 16.02], [-6.29, 11.61, 16.23], [-0.04, 0.7, 19.0], [2.12, 7.15, 19.1], [-6.29, 11.71, 19.18], [-4.18, 13.65, 19.37], [-6.28, 11.71, 22.15], [-8.34, 9.13, 22.12], [-4.17, 13.72, 22.33], [1.97, 6.62, 23.2], [0.0, 10.76, 6.56], [-2.09, 8.16, 6.58], [-2.1, 3.55, 6.88], [0.0, 5.56, 6.93], [-2.1, 3.72, 9.68], [0.0, 1.15, 9.83], [-0.0, 5.73, 9.81], [-2.1, 7.67, 10.0], [-4.2, 5.79, 12.75], [-2.1, 3.21, 12.95], [-2.1, 7.73, 12.95], [-0.0, 0.62, 13.16], [-2.1, 7.74, 15.82], [0.0, 5.15, 16.02], [0.0, 0.63, 16.02], [-2.1, 2.57, 16.23], [-0.01, 9.76, 18.96], [-2.13, 7.17, 19.11], [-2.08, 2.67, 19.05], [-0.04, 4.65, 19.37], [-2.12, 2.73, 22.92], [0.02, 9.07, 21.95], [-0.01, 4.6, 22.29], [-2.09, 6.57, 23.03], [2.1, 8.27, 34.4], [2.8, 9.78, 32.15], [2.1, 8.28, 29.78], [2.76, 9.82, 27.44], [2.07, 8.32, 25.12], [0.7, 10.68, 34.4], [-2.79, 3.15, 32.15], [0.7, 10.69, 29.78], [-2.8, 3.14, 27.36], [0.74, 10.72, 24.95], [-0.7, 13.1, 34.4], [-4.19, 5.56, 32.15], [-0.69, 13.1, 29.78], [-4.17, 5.55, 27.41], [-0.84, 13.09, 25.16], [-2.1, 15.51, 34.4], [-5.59, 7.97, 32.15], [-2.09, 15.51, 29.78], [-5.59, 7.95, 27.47], [-2.12, 15.56, 24.84], [-7.69, 8.88, 34.4], [-6.99, 10.38, 32.15], [-7.69, 8.88, 29.78], [-7.0, 10.42, 27.46], [-7.69, 8.92, 25.37], [-0.7, 2.24, 34.4], [0.0, 3.75, 32.15], [-0.69, 2.25, 29.78], [-0.03, 3.75, 27.41], [-0.68, 2.28, 25.08], [-2.1, 4.65, 34.4], [-1.4, 6.16, 32.15], [-2.09, 4.66, 29.78], [-1.39, 6.16, 27.37], [-2.1, 4.64, 24.94], [-3.5, 7.07, 34.4], [-2.79, 8.58, 32.15], [-3.49, 7.07, 29.78], [-2.76, 8.54, 27.44], [-3.54, 7.02, 25.14], [-4.89, 9.48, 34.4], [-4.19, 10.99, 32.15], [-4.89, 9.48, 29.78], [-4.19, 10.99, 27.44], [-4.91, 9.44, 25.37], [-6.29, 11.89, 34.4], [-5.59, 13.4, 32.15], [-6.29, 11.89, 29.78], [-5.6, 13.39, 27.43], [-6.28, 11.83, 24.79], [0.7, 5.26, 34.4], [1.4, 6.77, 32.15], [0.7, 5.26, 29.78], [1.39, 6.78, 27.4], [0.83, 5.23, 25.17], [-0.7, 7.67, 34.4], [0.0, 9.18, 32.15], [-0.69, 7.67, 29.78], [0.0, 9.18, 27.38], [-0.75, 7.63, 25.0], [-2.1, 10.08, 34.4], [-1.4, 11.59, 32.15], [-2.09, 10.08, 29.78], [-1.38, 11.57, 27.38], [-2.07, 10.03, 25.09], [-3.5, 12.49, 34.4], [-2.79, 14.0, 32.15], [-3.49, 12.5, 29.78], [-2.78, 14.0, 27.44], [-3.59, 12.44, 25.17], [-4.89, 14.9, 34.4], [-4.19, 16.41, 32.15], [-4.89, 14.91, 29.78], [-4.2, 16.42, 27.45], [-4.8, 14.92, 25.2]], "relaxed_positions_A": [[-4.19, 10.76, 6.56], [-6.29, 8.16, 6.58], [-2.1, 12.59, 6.88], [-4.19, 5.56, 6.93], [-2.1, 12.76, 9.68], [0.0, 10.2, 9.83], [-4.2, 5.73, 9.81], [-6.29, 7.67, 10.0], [-4.2, 14.84, 12.75], [-2.1, 12.25, 12.95], [-6.29, 7.73, 12.95], [0.0, 9.66, 13.16], [-6.29, 7.74, 15.82], [-4.2, 5.15, 16.02], [0.0, 9.67, 16.02], [-2.1, 11.61, 16.23], [-4.15, 9.74, 18.9], [-6.29, 7.13, 19.08], [-2.11, 11.7, 18.96], [-4.18, 4.5, 19.35], [-1.96, 11.77, 23.09], [-4.21, 9.18, 22.05], [-4.21, 4.74, 22.24], [-2.11, 15.64, 22.24], [0.0, 1.72, 6.56], [2.1, 8.16, 6.58], [-6.29, 12.59, 6.88], [-4.19, 14.61, 6.93], [-6.29, 12.76, 9.68], [-4.19, 10.2, 9.83], [-4.2, 14.78, 9.81], [2.1, 7.67, 10.0], [0.0, 5.79, 12.75], [-6.29, 12.25, 12.95], [2.1, 7.73, 12.95], [-4.2, 9.66, 13.16], [2.1, 7.74, 15.82], [-4.2, 14.2, 16.02], [-4.2, 9.67, 16.02], [-6.29, 11.61, 16.23], [-0.03, 0.69, 18.89], [2.13, 7.11, 19.11], [-6.28, 11.69, 19.18], [-4.17, 13.59, 19.32], [-6.27, 11.67, 22.05], [-8.36, 9.1, 22.03], [-4.18, 13.66, 22.28], [1.98, 6.51, 23.12], [0.0, 10.76, 6.56], [-2.09, 8.16, 6.58], [-2.1, 3.55, 6.88], [0.0, 5.56, 6.93], [-2.1, 3.72, 9.68], [0.0, 1.15, 9.83], [-0.0, 5.73, 9.81], [-2.1, 7.67, 10.0], [-4.2, 5.79, 12.75], [-2.1, 3.21, 12.95], [-2.1, 7.73, 12.95], [0.0, 0.62, 13.16], [-2.1, 7.74, 15.82], [0.0, 5.15, 16.02], [0.0, 0.63, 16.02], [-2.1, 2.57, 16.23], [-0.0, 9.75, 18.86], [-2.13, 7.12, 19.14], [-2.08, 2.64, 18.98], [-0.04, 4.56, 19.34], [-2.14, 2.72, 22.89], [0.0, 9.05, 21.88], [0.0, 4.48, 22.26], [-2.07, 6.5, 22.96], [2.09, 8.25, 34.34], [2.79, 9.76, 32.09], [2.09, 8.25, 29.72], [2.77, 9.78, 27.38], [2.06, 8.26, 25.07], [0.69, 10.66, 34.34], [-2.8, 3.12, 32.09], [0.69, 10.66, 29.72], [-2.79, 3.12, 27.33], [0.74, 10.64, 24.96], [-0.71, 13.07, 34.34], [-4.2, 5.54, 32.09], [-0.7, 13.07, 29.72], [-4.18, 5.53, 27.36], [-0.78, 13.05, 25.13], [-2.11, 15.48, 34.34], [-5.6, 7.95, 32.09], [-2.1, 15.49, 29.72], [-5.61, 7.91, 27.4], [-2.14, 15.49, 24.8], [-7.7, 8.85, 34.34], [-7.0, 10.36, 32.09], [-7.7, 8.85, 29.72], [-7.0, 10.39, 27.38], [-7.71, 8.86, 25.3], [-0.71, 2.22, 34.34], [-0.01, 3.73, 32.09], [-0.7, 2.22, 29.72], [-0.03, 3.72, 27.36], [-0.69, 2.23, 25.02], [-2.11, 4.63, 34.34], [-1.41, 6.14, 32.09], [-2.1, 4.63, 29.72], [-1.41, 6.13, 27.34], [-2.11, 4.61, 24.9], [-3.5, 7.04, 34.34], [-2.8, 8.55, 32.09], [-3.5, 7.04, 29.72], [-2.78, 8.53, 27.4], [-3.53, 7.01, 25.07], [-4.9, 9.45, 34.34], [-4.2, 10.96, 32.09], [-4.9, 9.46, 29.72], [-4.21, 10.96, 27.39], [-4.9, 9.42, 25.3], [-6.3, 11.87, 34.34], [-5.6, 13.37, 32.09], [-6.3, 11.87, 29.72], [-5.62, 13.37, 27.37], [-6.27, 11.82, 24.76], [0.69, 5.23, 34.34], [1.39, 6.74, 32.09], [0.69, 5.24, 29.72], [1.38, 6.76, 27.36], [0.77, 5.21, 25.12], [-0.71, 7.64, 34.34], [-0.01, 9.15, 32.09], [-0.7, 7.65, 29.72], [-0.0, 9.15, 27.37], [-0.75, 7.65, 24.99], [-2.11, 10.06, 34.34], [-1.41, 11.57, 32.09], [-2.1, 10.06, 29.72], [-1.39, 11.54, 27.36], [-2.06, 10.02, 25.07], [-3.5, 12.47, 34.34], [-2.8, 13.98, 32.09], [-3.5, 12.47, 29.72], [-2.78, 13.96, 27.38], [-3.56, 12.44, 25.11], [-4.9, 14.88, 34.34], [-4.2, 16.39, 32.09], [-4.9, 14.88, 29.72], [-4.19, 16.38, 27.4], [-4.83, 14.86, 25.14]], "largest_force_eV_per_A": 0.042}, "notes_on_the_results": {"warnings": ["The Fermi level has reached r²SCAN's own conduction band, whose carriers hold it back, so the barriers are less sure. The edges are read just behind the relaxed atoms."]}, "run_times": ["structure search with the learned potential PET-MAD and D3 (147 atoms): 115 s on 16 vCPUs (Intel Xeon).", "r²SCAN+rVV10 potentials and edges of a bulk crystal in our DFT code (4 atoms): 6 s on 16 vCPUs (AMD EPYC).", "HSE06 band edges of a bulk crystal in our DFT code (4 atoms): 14 s on 16 vCPUs (AMD EPYC).", "r²SCAN+rVV10 relaxation of a slab in our DFT code, 3 runs (72 to 147 atoms): 24 to 443 s each on 16 vCPUs (AMD EPYC, Intel Xeon).", "r²SCAN+rVV10 single point of a slab in our DFT code (147 atoms): 271 s on 60 vCPUs (Intel Xeon).", "r²SCAN+rVV10 single point of a slab in our DFT code, 2 runs (72 to 75 atoms): 40 to 99 s each on 16 vCPUs (AMD EPYC)."]}